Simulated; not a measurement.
{"series": "Wet etching by OH⁻, with 3 further water molecules: M(OH)–OMOH", "what_changes": "the element M", "about": "These values are gathered from the members' own records, and the series may have further members that aren't given here. A pair of members is compared in the methods that have both. The methods disagree on it if two put it in opposite orders, each by more than any stated margin, and it's otherwise too close to tell if one is within that margin. Signs are counted likewise. A percentage is null where the mean size is within the margin. Agreement between methods doesn't show that they're right.", "quantities": [{"quantity": "the free-energy barrier at 25 °C, in kJ/mol, as the largest rise from the separate reactants, their complex or an intermediate", "methods_and_checks": ["Each cluster is a free molecule, whose name gives the bond that breaks after a dash, or as atoms 1 and 2 of its SMILES, and one step's rate isn't a film's etch rate. The functionals' values are def2-TZVPD single points by PySCF 2.15.1, in SMD water unless another continuum is named, on B3LYP-D4's structures, which a learned potential proposed, and with B3LYP-D4's vibrations. Any CCSD(T) is Psi4 1.11's DLPNO, with MP2's correction to the basis limit and ωB97M-V's solvation. The separate reactants are the cluster alone, and the etchant with its waters, each at 1 mol/L but for water, which is pure. Every method's barrier is along the path whose top is the lowest found by ωB97M-V, though it may start from a minimum beside that path, and every method's highest free energy is on that same path, which needn't be the lowest by the other methods. These calculations missed their check against measurements. ωB97M-V's barriers are 13 kJ/mol (17%) off on average for molecules in water, and order 49 of 53 clearly different pairs rightly, but its differences are about as far off as the measured ones are large. Against films' etch rates it's 27 kJ/mol (30%) off for Si, Ge and their compounds, and 44 (54%) too low for metals' oxides. It orders only 24 of 35 clear pairs of films rightly, and wrongly makes nitride faster than silica in dilute HF, and Ge slower than Si in H₂O₂.", "Water's own path also runs in such a bath, so a barrier above water's doesn't mean that this etchant slows the step.", {"for": ["Sn(OH)–OSnOH"], "about": "A metal starts with at most four neighbours here, fewer than it has in many solids, and so may react far more easily than its film. Its levels include its uptake of water, which is taken to be fast, so they aren't like for like with a nonmetal's. It can take up only the case's own few waters, which it shares with any second metal, so it may still have too few."}], "members": [{"member": "Ge(OH)–OGeOH", "note": "Associative.", "ωB97M-V": 72.9, "PBE0-D3(BJ)": 70.0, "r²SCAN-D4": 69.9, "LC-ωPBE-D3(BJ)": 75.0, "ωB97M-V in C-PCM": 76.4}, {"member": "Sn(OH)–OSnOH", "note": "Hydrolysis. Its record lists a doubt.", "ωB97M-V": 30.7, "PBE0-D3(BJ)": 29.6, "r²SCAN-D4": 29.8, "LC-ωPBE-D3(BJ)": 29.2, "ωB97M-V in C-PCM": 37.8}], "agreement": {"margin": 4.0, "all methods": {"on_each_member's_sign": {"agree": 2, "disagree": 0}, "on_each_pair's_order": {"agree": 1, "disagree": 0}}, "PBE0-D3(BJ) against ωB97M-V": {"on_each_member's_sign": {"agree": 2, "disagree": 0}, "on_each_pair's_order": {"agree": 1, "disagree": 0}, "mean_difference": -2.0, "mean_absolute_difference_as_percent_of_the_mean_size": 3.9, "mean_absolute_difference_in_changes_between_members_as_percent_of_their_mean_size": 4.3}, "r²SCAN-D4 against ωB97M-V": {"on_each_member's_sign": {"agree": 2, "disagree": 0}, "on_each_pair's_order": {"agree": 1, "disagree": 0}, "mean_difference": -1.95, "mean_absolute_difference_as_percent_of_the_mean_size": 3.8, "mean_absolute_difference_in_changes_between_members_as_percent_of_their_mean_size": 5.0}, "LC-ωPBE-D3(BJ) against ωB97M-V": {"on_each_member's_sign": {"agree": 2, "disagree": 0}, "on_each_pair's_order": {"agree": 1, "disagree": 0}, "mean_difference": 0.3, "mean_absolute_difference_as_percent_of_the_mean_size": 3.5, "mean_absolute_difference_in_changes_between_members_as_percent_of_their_mean_size": 8.5}, "ωB97M-V in C-PCM against ωB97M-V": {"on_each_member's_sign": {"agree": 2, "disagree": 0}, "on_each_pair's_order": {"agree": 1, "disagree": 0}, "mean_difference": 5.3, "mean_absolute_difference_as_percent_of_the_mean_size": 10.2, "mean_absolute_difference_in_changes_between_members_as_percent_of_their_mean_size": 8.5}}}, {"quantity": "the path's highest free energy above the separate reactants at 25 °C, in kJ/mol", "methods_and_checks": ["Each cluster is a free molecule, whose name gives the bond that breaks after a dash, or as atoms 1 and 2 of its SMILES, and one step's rate isn't a film's etch rate. The functionals' values are def2-TZVPD single points by PySCF 2.15.1, in SMD water unless another continuum is named, on B3LYP-D4's structures, which a learned potential proposed, and with B3LYP-D4's vibrations. Any CCSD(T) is Psi4 1.11's DLPNO, with MP2's correction to the basis limit and ωB97M-V's solvation. The separate reactants are the cluster alone, and the etchant with its waters, each at 1 mol/L but for water, which is pure. Every method's barrier is along the path whose top is the lowest found by ωB97M-V, though it may start from a minimum beside that path, and every method's highest free energy is on that same path, which needn't be the lowest by the other methods. These calculations missed their check against measurements. ωB97M-V's barriers are 13 kJ/mol (17%) off on average for molecules in water, and order 49 of 53 clearly different pairs rightly, but its differences are about as far off as the measured ones are large. Against films' etch rates it's 27 kJ/mol (30%) off for Si, Ge and their compounds, and 44 (54%) too low for metals' oxides. It orders only 24 of 35 clear pairs of films rightly, and wrongly makes nitride faster than silica in dilute HF, and Ge slower than Si in H₂O₂.", "Water's own path also runs in such a bath, so a barrier above water's doesn't mean that this etchant slows the step.", {"for": ["Sn(OH)–OSnOH"], "about": "A metal starts with at most four neighbours here, fewer than it has in many solids, and so may react far more easily than its film. Its levels include its uptake of water, which is taken to be fast, so they aren't like for like with a nonmetal's. It can take up only the case's own few waters, which it shares with any second metal, so it may still have too few."}]}]}